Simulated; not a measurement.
{"reaction": "Si(CH3)2(N(CH3)2)2 + SiH3NHSiH3 → Si(CH3)2(N(CH3)2)(N(SiH3)2) + HN(CH3)2", "site": "SiH3NHSiH3 stands for an imide bridge. The surface is silicon nitride.", "what": "Exchange. It breaks Si–N and H–N, and makes Si–N and H–N.", "about": "In area-selective deposition, unwanted growth often starts at a few sites or flaws of the surface that should stay bare. This is one first reaction at such a site, of a precursor, a fragment of one, an inhibitor, a co-reactant or a by-product. The second reactant is a small molecule that stands for one site of a surface, and its other groups only cap the bonds that would go on into the solid. It's free in the gas, so it lacks the solid's stiffness, crowding and neighbouring sites, and a cap that bends round and binds can set a value or a trend. Each molecule is taken as a monomer, though some dimerise, as many of Al's do. The entropies and rates are those of two free molecules, so they don't give a chance of sticking to a surface. The reaction was listed by rule, so the same pair may react faster in another way, and its molecules may never have been made. A complex may be held by a cap, and needn't be the lowest. Formulas show which atoms were joined at the start, and no multiple bonds.", "method": {"program": "PySCF 2.15.1, in Gaussian basis sets with density fitting. Elements beyond Kr have scalar-relativistic core potentials, and lighter ones no relativity.", "search": "The learned potential OrbMol-v2 searched each molecule's shapes, conformers and spins. It sought the path from random guesses with the bonds half made, and by drawing the free molecules together, and followed each saddle down on both sides. Isomers of one complex are taken to interconvert freely.", "structures": "The lowest few forms of each molecule and the lowest path's saddles were relaxed in ωB97X-D3(BJ), in def2-TZVP with def2-SVP on C and H. So were that path's intermediates, and the reactants' complex and the deepest one where the potential binds them by over 34 kJ/mol, in one whole spin. That functional also gave the harmonic vibrations (by finite differences), the dipoles, the Mayer bond orders and the Hirshfeld charges, whose free atoms are spherical, spin-restricted Hartree–Fock ones.", "energies": "Single points on those structures in def2-TZVPD, with no counterpoise correction. ωB97M-V is the main method, and each molecule has the spin that is lowest in it. Open shells are unrestricted, and so is a singlet saddle, pair's complex or molecule with a partly filled d shell, where ωB97X-D3(BJ) finds that lower. Those states were tested for stability only in that functional, from which the others start. The d⁰ molecules of Cr, Ru and Os were tested too, unless a doubt says otherwise, but are taken as open shells only where all four functionals prefer that by 8 kJ/mol or more, since exact exchange favours it. Other singlet molecules are restricted and untested. r²SCAN has no exact exchange, and usually puts barriers too low. Spin–orbit coupling is left out, but for the levels of free O, OH and halogen atoms, which are from separate first-order PBE0 runs in our DFT code.", "thermal_terms": "Ideal gases at 1 bar, of rigid rotors with unscaled harmonic vibrations, each in one conformer. The entropy of modes under about 100 cm⁻¹ is damped by Grimme's formula. All the methods share these terms.", "rates": "Transition-state theory from the free reactants over each saddle, with Eckart's tunnelling. That is in series with their meeting, as hard spheres 5 Å across, and with the products' parting, by detailed balance with such a meeting (or for a single product, with its falling apart at kT/h). They're forward rates, in the limit of high pressure, with any complex in a steady state. An error of 10 kJ/mol changes one eightfold at 300 °C. The shared entropies' error can be tenfold too, and isn't in the spread."}, "known_errors": ["Against measurements on small molecules, ωB97M-V missed three of our five marks. Its reaction enthalpies are off by 7 kJ/mol on average (8%) in 27 cases with no transition metal, which passed, and by 20 (24%) in 14 with one, which missed. Its 16 rates of abstraction are off threefold on average, which passed. Its 12 other rates are off twentyfold, and their changes between like cases by 106%, which missed. The worst are its only two of transition metals: Ti(NMe2)4 with NH3 is ten million times too slow, for no known reason, and Fe(CO)4 with H2, which changes spin, 20,000 times too fast. Its 20 activation energies are off by 7 kJ/mol (42%), which missed. In that order CCSD(T), which lacks that Ti case, is off by 6%, 16%, elevenfold, eightfold and 21%. Four more cases have no calculated rate. Nearly all the rates are of silanes and germanes, and none is of Mo, W, Ru, Rh or Ir, nor of an exchange between centres, a silylation, an addition to an oxo or a transfer of O.", "In 47 random cases with a rate, most of them small, a separate search from other random starts gave one over ten times higher in 1 (2%), by 300,000 times, and over ten times lower in 2.", "DFT refines only the potential's lowest saddle for a stage, unless that fails. ", "No site's model was checked against a measurement on a surface. So a small difference between two sites may be chance."], "molecules": {"Si(CH3)2(N(CH3)2)2": {"spin": "singlet", "reacting_bonds": ["Si–N 1.73 Å, order 1.09"], "charges_e": ["Si +0.43"], "dipole_D": 0.1, "symmetry_number": 2}, "SiH3NHSiH3": {"spin": "singlet", "reacting_bonds": ["H–N 1.01 Å, order 0.91"], "dipole_D": 0.92, "symmetry_number": 2}, "Si(CH3)2(N(CH3)2)(N(SiH3)2)": {"spin": "singlet", "reacting_bonds": ["Si–N 1.75 Å, order 0.99"], "charges_e": ["Si +0.44"], "dipole_D": 1.86, "symmetry_number": 1}, "HN(CH3)2": {"spin": "singlet", "reacting_bonds": ["H–N 1.01 Å, order 0.98"], "dipole_D": 1.07, "symmetry_number": 1}}, "reaction_enthalpy_at_298_K_kJ_mol": {"ωB97M-V": -21.3, "PW6B95-D3(BJ)": -24.7, "PBE0-D3(BJ)": -22.8, "r²SCAN-D4": -20.9, "range": "3.8 kJ/mol, 17% of their mean size", "signs": "agree"}, "of_which_zero_point_kJ_mol": 5.6, "reaction_entropy_at_298_K_J_mol_K": -11.6, "ωB97M-V_reaction_free_energy_at_1_bar_kJ_mol": {"100 °C": -17.6, "200 °C": -17.5, "300 °C": -17.4, "400 °C": -17.5}, "paths": [{"whole_spin": "singlet", "tries": 176, "path": "The lowest found. A lower one may exist.", "stages": [{"saddle_between": "the reactants' complex and the products' complex, by descents on the potential, whose saddle is like this one", "imaginary_mode_cm-1": "138i", "enthalpy_over_the_free_reactants_at_298_K_kJ_mol": {"ωB97M-V": 100.4, "PW6B95-D3(BJ)": 95.2, "PBE0-D3(BJ)": 98.3, "r²SCAN-D4": 101.5, "range": "6.3 kJ/mol, 6% of their mean size", "signs": "agree"}, "of_which_zero_point_kJ_mol": 16.6, "entropy_at_298_K_J_mol_K": -221.4, "parting": ["Si–N 1.95 Å, order 0.69", "H–N 1.89 Å, order 0.07"], "forming": ["Si–N 2.28 Å, order 0.43", "H–N 1.03 Å, order 0.89"], "charge_on_the_first_reactants_atoms_e": 0.37, "structure_Å": "C 0.00 0.00 0.00; H 0.67 0.64 0.60; H -0.70 0.64 -0.56; H 0.59 -0.60 -0.70; N -0.76 -0.90 0.89; C 0.13 -1.79 1.65; H 0.88 -1.19 2.20; H -0.46 -2.37 2.37; H 0.65 -2.46 0.96; Si -2.19 -1.88 0.00; C -2.86 -3.44 0.80; H -2.80 -4.29 0.11; H -2.35 -3.72 1.73; H -3.91 -3.27 1.05; C -3.33 -0.91 -1.12; H -3.04 0.15 -1.24; H -3.36 -1.36 -2.12; H -4.34 -0.92 -0.69; N -1.08 -2.59 -1.19; C -0.77 -2.01 -2.48; H -1.15 -2.63 -3.32; H 0.32 -1.90 -2.63; H -1.22 -1.01 -2.59; C -0.39 -3.86 -1.03; H -0.71 -4.60 -1.79; H 0.71 -3.75 -1.13; H -0.59 -4.30 -0.04; Si -3.71 0.83 1.49; H -4.97 0.98 0.70; H -3.92 1.58 2.76; H -2.67 1.61 0.72; N -3.17 -0.76 1.73; H -1.33 -0.36 1.55; Si -3.53 -1.52 3.21; H -2.37 -2.33 3.71; H -3.84 -0.54 4.29; H -4.68 -2.48 3.17"}], "lowest_complexes_found": [{"what": "the reactants' complex", "enthalpy_over_the_free_reactants_at_298_K_kJ_mol": {"ωB97M-V": -29.7, "PW6B95-D3(BJ)": -28.3, "PBE0-D3(BJ)": -31.9, "r²SCAN-D4": -30.3, "range": "3.6 kJ/mol, 12% of their mean size", "signs": "agree"}, "entropy_at_298_K_J_mol_K": -167.3, "parting": ["Si–N 1.75 Å, order 0.95", "H–N 1.02 Å, order 0.84"], "forming": ["Si–N 3.98 Å, order 0.00", "H–N 2.00 Å, order 0.07"], "charge_on_the_first_reactants_atoms_e": 0.11}]}], "rates": {"°C": [100, 200, 300, 400], "log10_rate_constant_cm3_per_molecule_and_s": {"ωB97M-V": [-31.9, -28.7, -26.6, -25.0], "PW6B95-D3(BJ)": [-31.2, -28.1, -26.1, -24.6], "PBE0-D3(BJ)": [-31.7, -28.5, -26.4, -24.8], "r²SCAN-D4": [-32.1, -28.8, -26.7, -25.1], "range": [0.9, 0.7, 0.6, 0.5]}, "ωB97M-V_log10_chance_per_collision": [-22.4, -19.2, -17.1, -15.6], "ωB97M-V_limited_at_300_°C_by": "a saddle", "ωB97M-V_tunnelling_factor_at_the_highest_saddle": [1.0, 1.0, 1.0, 1.0]}, "run_times": ["search over shapes, conformers and spins, with the learned potential OrbMol-v2, 2 runs (27 atoms): 131 to 198 s each on 16 vCPUs (AMD EPYC).", "ωB97X-D3(BJ) relaxations and vibrations, and single points in four functionals, in PySCF (27 atoms): 2,065 s on 8 vCPUs (AMD EPYC).", "search over shapes, conformers and spins, with the learned potential OrbMol-v2, 2 runs (10 atoms): 15 to 25 s each on 4 vCPUs (AMD EPYC).", "ωB97X-D3(BJ) relaxations and vibrations, and single points in four functionals, in PySCF, 2 runs (10 atoms): 95 to 154 s each on 4 vCPUs (AMD EPYC, Intel Xeon).", "ωB97X-D3(BJ) relaxations and vibrations, and single points in four functionals, in PySCF (27 atoms): 1,555 s on 16 vCPUs (AMD EPYC).", "search for a reaction's path, with the learned potential OrbMol-v2, 2 runs (37 atoms): 2,293 to 2,436 s each on 16 vCPUs (AMD EPYC).", "ωB97X-D3(BJ) saddle search and vibrations, and single points in four functionals, in PySCF (37 atoms): 7,733 s on 16 vCPUs (Intel Xeon).", "ωB97X-D3(BJ) relaxation of a complex, its vibrations, and single points in four functionals, in PySCF (37 atoms): 4,565 s on 16 vCPUs (AMD EPYC)."]}